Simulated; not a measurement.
{"reaction": "Pt(CH3)2(CO)2 + Cl → Pt(CH2)(CH3)(CO)2 + HCl", "what": "Abstraction in the gas: Cl takes H from C.", "about": "One reaction of two uncharged molecules in the gas. The first is a precursor for atomic layer or chemical vapour deposition, a fragment of one or the product of its earlier exchanges, and the other a co-reactant, etchant, by-product or radical that it may meet. Such reactions run where doses overlap, and are only analogues of those on a surface. The reaction was listed by rule, so the same pair may react faster in another way, and its molecules may never have been made. Each is taken as a monomer, though some, such as BH3 and many of Al's, dimerise. Formulas show which atoms are joined, and no multiple bonds.", "method": {"program": "PySCF 2.15.1, in Gaussian basis sets with density fitting. Elements beyond Kr have scalar-relativistic core potentials, and lighter ones no relativity.", "search": "The learned potential OrbMol-v2 searched each molecule's shapes, conformers and spins. It sought the path from random guesses with the bonds half made, and by drawing the free molecules together, and followed each saddle down on both sides. Isomers of one complex are taken to interconvert freely.", "structures": "The lowest few forms of each molecule and the lowest path's saddles were relaxed in ωB97X-D3(BJ), in def2-TZVP with def2-SVP on C and H. So were that path's intermediates, and the reactants' complex and the deepest one where the potential binds them by over 34 kJ/mol, in one whole spin. That functional also gave the harmonic vibrations (by finite differences), the dipoles, the Mayer bond orders and the Hirshfeld charges, whose free atoms are spherical, spin-restricted Hartree–Fock ones.", "energies": "Single points on those structures in def2-TZVPD, with no counterpoise correction. ωB97M-V is the main method, and each molecule has the spin that is lowest in it. Open shells are unrestricted, and so is a singlet saddle, pair's complex or molecule with a partly filled d shell, where ωB97X-D3(BJ) finds that lower. Those states were tested for stability only in that functional, from which the others start. The d⁰ molecules of Cr, Ru and Os were tested too, unless a doubt says otherwise, but are taken as open shells only where all four functionals prefer that by 8 kJ/mol or more, since exact exchange favours it. Other singlet molecules are restricted and untested. r²SCAN has no exact exchange, and usually puts barriers too low. Spin–orbit coupling is left out, but for the levels of free O, OH and halogen atoms, which are from separate first-order PBE0 runs in our DFT code.", "CCSD(T)": "On restricted Hartree–Fock orbitals with a frozen core, in def2-TZVPP, plus MP2's change on going to def2-QZVPP. It isn't extrapolated to a complete basis. Transition metals' outer s and p shells, and the d shells of Ga to Br and In to I, are correlated in these valence bases with no counterpoise correction, which overbinds their saddles and complexes (by up to 26 kJ/mol, or 39%, in a few tests in MP2).", "thermal_terms": "Ideal gases at 1 bar, of rigid rotors with unscaled harmonic vibrations, each in one conformer. The entropy of modes under about 100 cm⁻¹ is damped by Grimme's formula. All the methods share these terms.", "rates": "Transition-state theory from the free reactants over each saddle, with Eckart's tunnelling. That is in series with their meeting, as hard spheres 5 Å across, and with the products' parting, by detailed balance with such a meeting (or for a single product, with its falling apart at kT/h). They're forward rates, in the limit of high pressure, with any complex in a steady state. An error of 10 kJ/mol changes one eightfold at 300 °C. The shared entropies' error can be tenfold too, and isn't in the spread."}, "known_errors": ["Against measurements on small molecules, ωB97M-V missed three of our five marks. Its reaction enthalpies are off by 7 kJ/mol on average (8%) in 27 cases with no transition metal, which passed, and by 20 (24%) in 14 with one, which missed. Its 16 rates of abstraction are off threefold on average, which passed. Its 12 other rates are off twentyfold, and their changes between like cases by 106%, which missed. The worst are its only two of transition metals: Ti(NMe2)4 with NH3 is ten million times too slow, for no known reason, and Fe(CO)4 with H2, which changes spin, 20,000 times too fast. Its 20 activation energies are off by 7 kJ/mol (42%), which missed. In that order CCSD(T), which lacks that Ti case, is off by 6%, 16%, elevenfold, eightfold and 21%. Four more cases have no calculated rate. Nearly all the rates are of silanes and germanes, and none is of Mo, W, Ru, Rh or Ir, nor of an exchange between centres, a silylation, an addition to an oxo or a transfer of O.", "In 47 random cases with a rate, most of them small, a separate search from other random starts gave one over ten times higher in 1 (2%), by 300,000 times, and over ten times lower in 2.", "DFT refines only the potential's lowest saddle for a stage, unless that fails. "], "molecules": {"Pt(CH3)2(CO)2": {"spin": "singlet", "reacting_bonds": ["C–H 1.10 Å, order 0.95"], "charges_e": ["Pt +0.27", "C -0.26"], "dipole_D": 1.46, "symmetry_number": 2}, "Cl": {"spin": "doublet", "dipole_D": 0.0, "symmetry_number": 1}, "Pt(CH2)(CH3)(CO)2": {"spin": "doublet", "charges_e": ["Pt +0.25"], "dipole_D": 1.41, "symmetry_number": 1}, "HCl": {"spin": "singlet", "reacting_bonds": ["Cl–H 1.28 Å, order 0.99"], "charges_e": ["Cl -0.13"], "dipole_D": 1.26, "symmetry_number": 1}}, "reaction_enthalpy_at_298_K_kJ_mol": {"ωB97M-V": -22.5, "PW6B95-D3(BJ)": -24.2, "PBE0-D3(BJ)": -28.5, "r²SCAN-D4": -40.9, "CCSD(T)": -20.7, "range": "20.2 kJ/mol, 74% of their mean size", "signs": "agree"}, "of_which_zero_point_kJ_mol": -16.4, "reaction_entropy_at_298_K_J_mol_K": 20.9, "ωB97M-V_reaction_free_energy_at_1_bar_kJ_mol": {"100 °C": -30.5, "200 °C": -33.2, "300 °C": -36.0, "400 °C": -38.8}, "paths": [{"whole_spin": "doublet", "tries": 312, "path": "The lowest found. A lower one may exist.", "stages": [{"saddle_between": "the reactants' complex and the products' complex, by descents in DFT", "imaginary_mode_cm-1": "904i", "enthalpy_over_the_free_reactants_at_298_K_kJ_mol": {"ωB97M-V": -29.4, "PW6B95-D3(BJ)": -38.4, "PBE0-D3(BJ)": -47.9, "r²SCAN-D4": -59.1, "CCSD(T)": -24.8, "range": "34.3 kJ/mol, 86% of their mean size", "signs": "agree"}, "of_which_zero_point_kJ_mol": -17.9, "entropy_at_298_K_J_mol_K": -117.3, "parting": ["C–H 1.35 Å, order 0.46"], "forming": ["Cl–H 1.50 Å, order 0.56"], "charge_on_the_first_reactants_atoms_e": 0.23, "spin_on_them": 0.63, "structure_Å": "Pt 0.00 0.00 0.00; C 0.58 -0.83 -1.82; H 0.36 -1.91 -1.78; H 0.08 -0.41 -2.70; H 1.66 -0.71 -1.94; C 1.42 -1.24 0.80; H 2.16 -0.83 1.50; H 0.66 -1.97 1.65; H 1.85 -2.04 0.17; C -0.41 0.66 1.82; O -0.63 1.03 2.86; C -1.26 1.10 -0.99; O -1.96 1.72 -1.62; Cl -0.12 -2.68 2.71"}], "lowest_complexes_found": [{"what": "the reactants' complex", "enthalpy_over_the_free_reactants_at_298_K_kJ_mol": {"ωB97M-V": -104.4, "PW6B95-D3(BJ)": -101.5, "PBE0-D3(BJ)": -103.3, "r²SCAN-D4": -113.5, "range": "12.0 kJ/mol, 11% of their mean size", "signs": "agree"}, "entropy_at_298_K_J_mol_K": -112.8, "parting": ["C–H 1.10 Å, order 0.95"], "forming": ["Cl–H 3.00 Å, order 0.00"], "other_bonds_between_the_two": ["Pt–Cl 2.46 Å, order 0.73"], "charge_on_the_first_reactants_atoms_e": 0.33, "spin_on_them": 0.66}]}], "rates": {"°C": [100, 200, 300, 400], "log10_rate_constant_cm3_per_molecule_and_s": {"ωB97M-V": [-9.5, -9.6, -9.8, -10.0], "PW6B95-D3(BJ)": [-9.4, -9.4, -9.4, -9.5], "PBE0-D3(BJ)": [-9.4, -9.4, -9.3, -9.3], "r²SCAN-D4": [-9.4, -9.4, -9.3, -9.3], "CCSD(T)": [-9.6, -9.8, -10.1, -10.3], "range": [0.2, 0.4, 0.8, 1.0]}, "ωB97M-V_log10_chance_per_collision": [0.0, -0.2, -0.5, -0.7], "ωB97M-V_limited_at_300_°C_by": "a saddle", "ωB97M-V_tunnelling_factor_at_the_highest_saddle": [1.0, 1.0, 1.0, 1.0]}, "doubts": ["Some of these results are doubtful; see the notes after them."], "notes_on_the_results": {"doubts": ["Its highest saddle lies below the free reactants in electronic energy, where transition-state theory overstates the rate. No barrier was sought on the way into the complex before it."]}, "run_times": ["search over shapes, conformers and spins, with the learned potential OrbMol-v2, 3 runs (2 to 13 atoms): 10 to 45 s each on 4 vCPUs (AMD EPYC).", "ωB97X-D3(BJ) relaxations and vibrations, and single points in four functionals, in PySCF, 2 runs (12 to 13 atoms): 477 to 703 s each on 8 vCPUs (AMD EPYC).", "ωB97X-D3(BJ) relaxations and vibrations, and single points in four functionals, in PySCF, 2 runs (1 to 2 atoms): 4 to 8 s each on 4 vCPUs (AMD EPYC).", "search for a reaction's path, with the learned potential OrbMol-v2, 2 runs (14 atoms): 368 to 588 s each on 16 vCPUs (AMD EPYC).", "ωB97X-D3(BJ) saddle search and vibrations, and single points in four functionals, in PySCF (14 atoms): 2,070 s on 8 vCPUs (AMD EPYC).", "ωB97X-D3(BJ) relaxation of a complex, its vibrations, and single points in four functionals, in PySCF (14 atoms): 1,048 s on 8 vCPUs (AMD EPYC).", "CCSD(T) in a triple-zeta basis, and MP2 in that and a quadruple-zeta one, in PySCF, 2 runs (12 to 14 atoms): 5,492 to 12,758 s each on 32 vCPUs (AMD EPYC, Intel Xeon).", "CCSD(T) in a triple-zeta basis, and MP2 in that and a quadruple-zeta one, in PySCF (13 atoms): 2,012 s on 16 vCPUs (Intel Xeon).", "CCSD(T) in a triple-zeta basis, and MP2 in that and a quadruple-zeta one, in PySCF, 2 runs (1 to 2 atoms): 4 s each on 4 vCPUs (AMD EPYC)."]}